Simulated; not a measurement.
{"formula": "LiUO2(PO4)", "space_group": "P-1", "property": "effective masses", "method": {"name": "r²SCAN without spin–orbit coupling or phonons, as the bare bands' conductivity masses, averaged over each edge's carriers at 300 K", "program": "The DFT code and BoltzTraP2 26.3.1"}, "notes": ["A carrier's mass is the harmonic mean over directions.", "The distance to the next band is the least at one k-point, among the states within 0.1 eV of the edge.", "A density-of-states mass gives the effective density of states at 300 K, and can lie under the conductivity mass where a band isn't parabolic.", "Values are capped at 50 mₑ. A heavier mass is only rough, and the interpolation's noise can make it far too light.", "In reality an actinide's 5f bands are much changed by spin–orbit coupling and by correlation, which are left out, so the figures for any edge that is made of them are only a rough guide.", "Coordinates of k are in the reciprocal axes of the conventional cell.", "The remaining notes are on the crystal's structure and ground state.", "A crystal with this formula and space group has been made, but this one began from another, predicted structure, and needn't have the same arrangement of atoms.", "Where empty 5f levels set the gap, that in r²SCAN can be far narrower than a hybrid functional's, and we haven't tested it against measurement.", "With spin–orbit coupling a gap in r²SCAN is usually too narrow, so it needn't be nearer the real one than the gap without."], "caution": "Some of these results are doubtful; see the notes after them.", "values": {"electron_mass_mₑ": "over 50", "electron_masses_by_direction_mₑ": {"at 3° from a": "over 50", "at 9° from b": "over 50", "normal to the ab plane": "over 50"}, "electron_density_of_states_mass_mₑ": 25, "effective_density_of_conduction_states_at_300_K_per_cm3": 3.2e+21, "conduction_bottom_at": "zone-boundary point k = (0, 0.5, 0.5)", "distance_to_the_next_conduction_band_eV": 0.16, "hole_mass_mₑ": 4.9, "hole_masses_by_direction_mₑ": {"at 23° from [1−10]": 3.3, "at 27° from the normal to the ac plane": 4.2, "at 9° from [101]": 12}, "hole_density_of_states_mass_mₑ": 4.6, "effective_density_of_valence_states_at_300_K_per_cm3": 2.5e+20, "valence_top_at": "zone-boundary point k = (0.5, 0.5, 0)", "distance_to_the_next_valence_band_eV": 0.08}, "structure": {"cell": {"a": 5.331, "b": 5.445, "c": 9.39, "alpha": 78.51, "beta": 86.09, "gamma": 83.22}, "sites": [["Li", "2i", 0.002, 0.6242, 0.7443], ["U", "1a", 0, 0, 0], ["U", "1h", 0.5, 0.5, 0.5], ["P", "2i", 0.4852, 0.1133, 0.2371], ["O", "2i", -0.0118, 0.2955, 0.8733], ["O", "2i", 0.1885, 0.6206, 0.5576], ["O", "2i", 0.2581, 0.8087, 0.8319], ["O", "2i", 0.3016, 0.1255, 0.1153], ["O", "2i", 0.3578, 0.3003, 0.3307], ["O", "2i", 0.4766, 0.1528, 0.6725]], "relaxed_in": "r²SCAN", "starting_structure": "a guess, made by putting other elements into another crystal's structure, and relaxing or resizing it with learned potentials"}, "ground_state": {"method": "r²SCAN", "program": "dft", "energy_above_hull_meV_per_atom": 0, "magnetic_order": "none"}, "notes_on_the_results": {"notes": ["Electrons, whose edge lies at the zone-boundary point k = (0, 0.5, 0.5): 78 mₑ at 3° from a, 260 at 9° from b and 3400 normal to the ab plane, with a harmonic mean of 180. Their density-of-states mass, with all bands and valleys, is 25.5 mₑ. At the edge's own wavevector, the next band lies 0.19 eV higher. Among the states within 0.1 eV of the edge, that vertical distance falls to about 0.16 eV.", "The gap of these bands, 2.38 eV, is well under HSE06's with spin–orbit coupling, 4.02, so their edges may be other states than the real ones, or have other shapes."], "on_the_method": {"known_error": "We have no test on bands as narrow as its electrons' and holes', whose masses depend strongly on the functional, and whose real carriers often hop as small polarons."}}, "run_times": {"this_property": ["r²SCAN single point with band energies, 4 runs (18 atoms, 40 k-points): from 13 s (bands at 114 k-points) to 21 s (bands at 297 k-points) on 16 vCPUs (Intel Xeon), summing to 67 s.", "BoltzTraP2, band interpolation and Boltzmann transport (18 atoms, 10 bands, 371 irreducible k-points): 8 s on 4 vCPUs (AMD EPYC).", "Together these used 18 vCPU-minutes."]}}